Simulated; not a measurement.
{"reaction": "Ir(OH)2F4 + H2O → Ir(OH)3F3 + HF", "what": "Protolysis in the gas: the OH of H2O takes the place of F on Ir, and that leaves with its H.", "about": "One reaction of two uncharged molecules in the gas. The first is a precursor for atomic layer or chemical vapour deposition, a fragment of one or the product of its earlier exchanges, and the other a co-reactant, etchant, by-product or radical that it may meet. Such reactions run where doses overlap, and are only analogues of those on a surface. The reaction was listed by rule, so the same pair may react faster in another way, and its molecules may never have been made. Each is taken as a monomer, though some, such as BH3 and many of Al's, dimerise. Formulas show which atoms are joined, and no multiple bonds.", "method": {"program": "PySCF 2.15.1, in Gaussian basis sets with density fitting. Elements beyond Kr have scalar-relativistic core potentials, and lighter ones no relativity.", "search": "The learned potential OrbMol-v2 searched each molecule's shapes, conformers and spins. It sought the path from random guesses with the bonds half made, and by drawing the free molecules together, and followed each saddle down on both sides. Isomers of one complex are taken to interconvert freely.", "structures": "The lowest few forms of each molecule and the lowest path's saddles were relaxed in ωB97X-D3(BJ), in def2-TZVP with def2-SVP on C and H. So were that path's intermediates, and the reactants' complex and the deepest one where the potential binds them by over 34 kJ/mol, in one whole spin. That functional also gave the harmonic vibrations (by finite differences), the dipoles, the Mayer bond orders and the Hirshfeld charges, whose free atoms are spherical, spin-restricted Hartree–Fock ones.", "energies": "Single points on those structures in def2-TZVPD, with no counterpoise correction. ωB97M-V is the main method, and each molecule has the spin that is lowest in it. Open shells are unrestricted, and so is a singlet saddle, pair's complex or molecule with a partly filled d shell, where ωB97X-D3(BJ) finds that lower. Those states were tested for stability only in that functional, from which the others start. The d⁰ molecules of Cr, Ru and Os were tested too, unless a doubt says otherwise, but are taken as open shells only where all four functionals prefer that by 8 kJ/mol or more, since exact exchange favours it. Other singlet molecules are restricted and untested. r²SCAN has no exact exchange, and usually puts barriers too low. Spin–orbit coupling is left out, but for the levels of free O, OH and halogen atoms, which are from separate first-order PBE0 runs in our DFT code.", "CCSD(T)": "On restricted Hartree–Fock orbitals with a frozen core, in def2-TZVPP, plus MP2's change on going to def2-QZVPP. It isn't extrapolated to a complete basis. Transition metals' outer s and p shells, and the d shells of Ga to Br and In to I, are correlated in these valence bases with no counterpoise correction, which overbinds their saddles and complexes (by up to 26 kJ/mol, or 39%, in a few tests in MP2).", "thermal_terms": "Ideal gases at 1 bar, of rigid rotors with unscaled harmonic vibrations, each in one conformer. The entropy of modes under about 100 cm⁻¹ is damped by Grimme's formula. All the methods share these terms.", "rates": "Transition-state theory from the free reactants over each saddle, with Eckart's tunnelling. That is in series with their meeting, as hard spheres 5 Å across, and with the products' parting, by detailed balance with such a meeting (or for a single product, with its falling apart at kT/h). They're forward rates, in the limit of high pressure, with any complex in a steady state. An error of 10 kJ/mol changes one eightfold at 300 °C. The shared entropies' error can be tenfold too, and isn't in the spread."}, "known_errors": ["Against measurements on small molecules, ωB97M-V missed three of our five marks. Its reaction enthalpies are off by 7 kJ/mol on average (8%) in 27 cases with no transition metal, which passed, and by 20 (24%) in 14 with one, which missed. Its 16 rates of abstraction are off threefold on average, which passed. Its 12 other rates are off twentyfold, and their changes between like cases by 106%, which missed. The worst are its only two of transition metals: Ti(NMe2)4 with NH3 is ten million times too slow, for no known reason, and Fe(CO)4 with H2, which changes spin, 20,000 times too fast. Its 20 activation energies are off by 7 kJ/mol (42%), which missed. In that order CCSD(T), which lacks that Ti case, is off by 6%, 16%, elevenfold, eightfold and 21%. Four more cases have no calculated rate. Nearly all the rates are of silanes and germanes, and none is of Mo, W, Ru, Rh or Ir, nor of an exchange between centres, a silylation, an addition to an oxo or a transfer of O.", "In 47 random cases with a rate, most of them small, a separate search from other random starts gave one over ten times higher in 1 (2%), by 300,000 times, and over ten times lower in 2.", "DFT refines only the potential's lowest saddle for a stage, unless that fails. "], "molecules": {"Ir(OH)2F4": {"spin": "quartet", "reacting_bonds": ["Ir–F 1.87 Å, order 0.84"], "charges_e": ["Ir +0.80"], "dipole_D": 3.01, "symmetry_number": 1}, "H2O": {"spin": "singlet", "reacting_bonds": ["H–O 0.96 Å, order 1.00"], "dipole_D": 2.05, "symmetry_number": 2}, "Ir(OH)3F3": {"spin": "quartet", "other_spins_over_it_kJ_mol": {"doublet": {"ωB97M-V": 30.3, "PW6B95-D3(BJ)": 31.9, "PBE0-D3(BJ)": 38.6, "r²SCAN-D4": 41.4}}, "reacting_bonds": ["Ir–O 1.87 Å, order 1.14"], "charges_e": ["Ir +0.76"], "dipole_D": 2.13, "symmetry_number": 3}, "HF": {"spin": "singlet", "reacting_bonds": ["H–F 0.93 Å, order 0.97"], "dipole_D": 1.9, "symmetry_number": 1}}, "reaction_enthalpy_at_298_K_kJ_mol": {"ωB97M-V": -22.9, "PW6B95-D3(BJ)": -24.7, "PBE0-D3(BJ)": -24.4, "r²SCAN-D4": -16.6, "CCSD(T)": -30.7, "range": "14.1 kJ/mol, 59% of their mean size", "signs": "agree"}, "of_which_zero_point_kJ_mol": 0.8, "reaction_entropy_at_298_K_J_mol_K": -23.3, "ωB97M-V_reaction_free_energy_at_1_bar_kJ_mol": {"100 °C": -14.3, "200 °C": -12.0, "300 °C": -9.9, "400 °C": -7.8}, "paths": [{"whole_spin": "quartet", "tries": 388, "path": "The lowest found. A lower one may exist.", "stages": [{"saddle_between": "the reactants' complex and the products' complex, by descents in DFT", "imaginary_mode_cm-1": "101i", "enthalpy_over_the_free_reactants_at_298_K_kJ_mol": {"ωB97M-V": 130.4, "PW6B95-D3(BJ)": 143.0, "PBE0-D3(BJ)": 156.2, "r²SCAN-D4": 163.1, "CCSD(T)": 156.7, "range": "32.7 kJ/mol, 22% of their mean size", "signs": "agree"}, "of_which_zero_point_kJ_mol": 2.5, "entropy_at_298_K_J_mol_K": -132.3, "parting": ["Ir–F 1.90 Å, order 0.79", "H–O 0.97 Å, order 0.97"], "forming": ["Ir–O 2.69 Å, order 0.19", "H–F 2.20 Å, order 0.00"], "charge_on_the_first_reactants_atoms_e": -0.08, "spin_on_them": 2.95, "structure_Å": "Ir 0.00 0.00 0.00; F 0.34 1.97 0.17; F 0.02 0.27 -1.88; F 1.28 -1.39 -0.16; F 0.11 -0.05 1.89; O -1.20 -1.39 -0.10; H -0.70 -2.20 -0.30; O -1.58 1.26 0.00; H -1.57 1.65 -0.91; O 2.53 0.73 0.54; H 2.85 -0.15 0.76; H 2.45 1.19 1.38"}], "lowest_complexes_found": [{"what": "the products' complex", "enthalpy_over_the_free_reactants_at_298_K_kJ_mol": {"ωB97M-V": -60.6, "PW6B95-D3(BJ)": -59.6, "PBE0-D3(BJ)": -62.3, "r²SCAN-D4": -56.8, "range": "5.5 kJ/mol, 9% of their mean size", "signs": "agree"}, "entropy_at_298_K_J_mol_K": -146.7, "parting": ["Ir–F 3.58 Å, order 0.03", "H–O 3.62 Å, order 0.00"], "forming": ["Ir–O 1.87 Å, order 1.15", "H–F 0.95 Å, order 0.88"], "charge_on_the_first_reactants_atoms_e": -0.17, "spin_on_them": 2.63}, {"what": "the reactants' complex", "enthalpy_over_the_free_reactants_at_298_K_kJ_mol": {"ωB97M-V": -51.9, "PW6B95-D3(BJ)": -50.6, "PBE0-D3(BJ)": -54.1, "r²SCAN-D4": -56.4, "range": "5.8 kJ/mol, 11% of their mean size", "signs": "agree"}, "entropy_at_298_K_J_mol_K": -135.3, "parting": ["Ir–F 1.89 Å, order 0.77", "H–O 0.97 Å, order 0.97"], "forming": ["Ir–O 3.47 Å, order 0.04", "H–F 2.15 Å, order 0.00"], "other_bonds_between_the_two": ["H–O 1.54 Å, order 0.21"], "charge_on_the_first_reactants_atoms_e": -0.16, "spin_on_them": 2.99}]}], "rates": {"°C": [100, 200, 300, 400], "log10_rate_constant_cm3_per_molecule_and_s": {"ωB97M-V": [-31.6, -27.6, -24.9, -23.1], "PW6B95-D3(BJ)": [-33.4, -29.0, -26.1, -24.0], "PBE0-D3(BJ)": [-35.2, -30.4, -27.3, -25.1], "r²SCAN-D4": [-36.2, -31.2, -27.9, -25.6], "CCSD(T)": [-35.3, -30.5, -27.3, -25.1], "range": [4.6, 3.6, 3.0, 2.5]}, "ωB97M-V_log10_chance_per_collision": [-22.3, -18.4, -15.8, -13.9], "ωB97M-V_limited_at_300_°C_by": "a saddle", "ωB97M-V_tunnelling_factor_at_the_highest_saddle": [1.0, 1.0, 1.0, 1.0]}, "doubts": ["An open 5d shell has strong spin–orbit coupling, which is left out, and can move these energies by tens of kJ/mol."], "run_times": ["search over shapes, conformers and spins, with the learned potential OrbMol-v2, 4 runs (2 to 10 atoms): 12 to 97 s each on 4 vCPUs (AMD EPYC, Intel Xeon).", "ωB97X-D3(BJ) relaxations and vibrations, and single points in four functionals, in PySCF, 2 runs (9 to 10 atoms): 3,621 to 4,797 s each on 16 vCPUs (AMD EPYC).", "ωB97X-D3(BJ) relaxations and vibrations, and single points in four functionals, in PySCF, 2 runs (2 to 3 atoms): 10 to 18 s each on 4 vCPUs (AMD EPYC).", "search for a reaction's path, with the learned potential OrbMol-v2, 2 runs (12 atoms): 345 to 597 s each on 16 vCPUs (AMD EPYC).", "ωB97X-D3(BJ) saddle search and vibrations, and single points in four functionals, in PySCF, 2 runs (12 atoms): 6,880 to 8,933 s each on 8 vCPUs (AMD EPYC).", "ωB97X-D3(BJ) relaxation of a complex, its vibrations, and single points in four functionals, in PySCF, 3 runs (12 atoms): 2,398 to 4,814 s each on 8 vCPUs (AMD EPYC).", "CCSD(T) in a triple-zeta basis, and MP2 in that and a quadruple-zeta one, in PySCF, 3 runs (9 to 12 atoms): 10,153 to 16,083 s each on 32 vCPUs (AMD EPYC, Intel Xeon).", "CCSD(T) in a triple-zeta basis, and MP2 in that and a quadruple-zeta one, in PySCF, 2 runs (2 to 3 atoms): 4 to 5 s each on 4 vCPUs (AMD EPYC)."]}